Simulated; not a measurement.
{"formula": "Cs2TiTeSe2", "space_group": "Cmcm", "property": "Bader charges", "method": {"name": "r²SCAN+rVV10, with Bader's analysis of the density", "program": "our DFT code", "known_error": "In our tests on over 100 crystals, our DFT code's and VASP's mean charges of an element differed by 0.01 e in the median, and by about 0.3 e at most, in perchlorates, where our DFT code's match a calculation with all the electrons."}, "notes": ["A Bader charge is not an oxidation state: in a salt it's usually smaller, and in an alloy it also counts how the atoms share the space.", "Our own script averages the atoms' charges, and gives any maximum of the density on a bond between two like atoms of a non-metal or metalloid to those atoms.", "The values leave out spin–orbit coupling.", "The remaining notes are on the crystal's structure and ground state.", "Without spin–orbit coupling, a narrow gap in r²SCAN+rVV10 of a compound of Sb, Te, Hg or Tl can be too wide as well as too narrow."], "structure": {"cell": {"a": 12.698, "b": 9.896, "c": 6.872}, "sites": [["Cs", "8g", 0.1602, 0.1774, 0.25], ["Ti", "4c", 0, 0.5709, 0.25], ["Te", "4c", 0, 0.8336, 0.25], ["Se", "8e", 0.3661, 0, 0]], "relaxed_in": "r²SCAN+rVV10", "starting_structure": "a guess, made by putting other elements into another crystal's structure, and relaxing or resizing it with learned potentials"}, "values": {"mean_charges_e": {"Cs": 0.78, "Ti": 1.66, "Te": -1.07, "Se": -1.08}, "mean_basin_volumes_Å3": {"Cs": 38.7, "Ti": 10.9, "Te": 56.1, "Se": 35.8}}, "ground_state": {"method": "r²SCAN+rVV10", "program": "our DFT code", "energy_above_hull_meV_per_atom": 0, "magnetic_order": "none"}, "run_times": {"this_property": ["Our DFT code, r²SCAN+rVV10 single point with Bader charges (12 atoms, 90 k-points): 96 s on 4 vCPUs (Intel Xeon)."]}}